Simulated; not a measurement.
{"property": "wetting of a surface by a metal: the energies of its first pseudomorphic layers", "metal": "Mo", "substrate": "monolayer WSe₂", "series": ["Whole layers on monolayer WSe₂, by the metal", "Whole layers of Mo, by the substrate"], "slab": "It's one free-standing layer. Its cell has 3 atoms.", "method": "Plane-wave PAW DFT, with a dipole correction, a 15×15 k-mesh and 0.15 eV of Gaussian smearing, from which the energies are extrapolated to none. r²SCAN+rVV10 (cutoff 450 eV) chose the structures. PBEsol (420 eV) and rev-vdW-DF2 (420 eV) relaxed those again wherever they give a value, with no wider search. Each of these has its own lattice constant. In the DFT code each final energy had a search for lower electronic states with collinear spins, which doesn't try every magnetic order. There is no spin–orbit, zero-point or thermal term, and no vibrations were calculated. The free atom is in each method's lowest state, which needn't be the real atom's.", "search": "Each layer has one atom in the face's smallest cell. It was relaxed from several symmetric places on each of the lowest stacks so far. Each method then relaxed the best again from a shifted start with no symmetry, while the other places may be saddles. Structures in which the metal tears the sheet weren't searched for, and can lie lower. The face's smallest cell allows nothing with a longer period, such as a slightly denser or looser layer, a dislocation, a ripple, or an alloy or antiferromagnetic order within a layer, any of which could lie lower. The clean face is unreconstructed too, which favours wetting where the real one reconstructs.", "definitions": "A layer's energy is the best stack's with it less the best without it, for each atom, over the unstrained bulk metal. If the first is negative, a whole layer is lower than large islands on this bare surface, so the metal wets it in equilibrium. If it's positive, this pseudomorphic layer alone doesn't wet.", "known_errors": "This method missed our own mark against measurements. In r²SCAN+rVV10 the first layer's sign gave the observed growth in 29 of 35 pairs, and wrongly said 'wets' in 1 and 'does not wet' in 5, while guessing that metals alone are wetted gets 29. Most of the latter misses are cobalt's. Real growth needn't be in equilibrium, and no nitride or carbide was among those pairs. On twelve of their own faces, metals' layers, which should be zero, were within 0.04 eV of it (about 1% of their cohesive energies). The smallest cell can hold a layer that isn't stable. ", "layers'_energies_over_the_bulk_metal_eV": {"layer 1": {"r²SCAN+rVV10": 3.76, "PBEsol": 3.56, "rev-vdW-DF2": 3.63}, "layer 2": {"r²SCAN+rVV10": -0.77, "PBEsol": -0.67, "rev-vdW-DF2": -0.83}, "layer 3": {"r²SCAN+rVV10": 1.31, "PBEsol": 1.27, "rev-vdW-DF2": 1.25}}, "agreement_on_the_sign": {"layer 1": "all 3 methods agree", "layer 2": "all 3 methods agree", "layer 3": "all 3 methods agree"}, "first_layer's_change_of_the_surface_energy_J_per_m2": {"r²SCAN+rVV10": 6.38, "PBEsol": 6.15, "rev-vdW-DF2": 6.16}, "first_layer's_binding_against_free_atoms_eV": {"r²SCAN+rVV10": 2.23, "PBEsol": 3.56, "rev-vdW-DF2": 3.13}, "free_atom's_unpaired_electrons": {"r²SCAN+rVV10": 6.0, "PBEsol": 6.0, "rev-vdW-DF2": 6.0}, "bulk_metal_cohesive_energy_eV": {"r²SCAN+rVV10": 5.99, "PBEsol": 7.12, "rev-vdW-DF2": 6.76}, "in_r²SCAN+rVV10": {"surface_cell_ang": [[3.299, 0.0], [1.65, 2.857]], "bulk_metal": "bcc, with a = 3.143 Å", "principal_strains_of_the_layers_percent": {"against its own bcc (110)": [28.6, 5.0], "against fcc (111) at the same volume per atom": [17.8, 17.8]}, "clean_slab": {"highest_filled_and_lowest_empty_level_on_the_mesh_from_the_vacuum_eV": [-5.35, -3.64]}, "with 1 layer": {"neighbours_beneath_from_the_first_layer_up": ["3 Se at 2.43 Å, and straight above W at a depth of 3.23 Å"], "top_layer's_other_places_over_this_one_eV": {"1 Se at 2.69 Å, and straight above Se at a depth of 2.69 Å": 0.32, "1 Se at 2.59 Å and 2 Se at 2.71 Å": 0.48}, "bader_charges_from_the_first_layer_up_e": [0.41], "Hirshfeld_moments_from_the_first_layer_up_muB": [0.0], "top_layer's_d_band_centre_within_-10_to_8_eV_of_the_Fermi_level_eV": -0.34, "work_function_eV": 4.35, "atoms_ang": ["Se 1.650 0.952 2.014", "W 0.000 0.000 3.672", "Se 1.650 0.952 5.394", "Mo 4.949 2.857 6.904"]}, "with 2 layers": {"neighbours_beneath_from_the_first_layer_up": ["1 Se at 2.72 Å, and straight above Se at a depth of 2.71 Å", "3 Mo at 2.44 Å, and straight above W at a depth of 5.92 Å"], "bader_charges_from_the_first_layer_up_e": [0.15, -0.02], "Hirshfeld_moments_from_the_first_layer_up_muB": [0.0, 0.0], "top_layer's_d_band_centre_within_-10_to_8_eV_of_the_Fermi_level_eV": -0.01, "work_function_eV": 3.55, "atoms_ang": ["Se 1.650 1.713 1.635", "W 0.000 0.761 3.299", "Se 1.650 1.713 4.978", "Mo 4.949 1.716 7.694", "Mo 8.248 3.622 9.222"]}, "with 3 layers": {"neighbours_beneath_from_the_first_layer_up": ["1 Se at 2.60 Å, and straight above Se at a depth of 2.60 Å", "3 Mo at 2.57 Å", "3 Mo at 2.53 Å, and straight above Mo at a depth of 3.38 Å"], "bader_charges_from_the_first_layer_up_e": [0.17, -0.02, -0.02], "Hirshfeld_moments_from_the_first_layer_up_muB": [0.0, 0.0, 0.0], "top_layer's_d_band_centre_within_-10_to_8_eV_of_the_Fermi_level_eV": 0.15, "work_function_eV": 3.9, "atoms_ang": ["Se 1.014 0.586 1.763", "W -0.635 -0.366 3.427", "Se 1.014 0.586 5.101", "Mo 5.968 3.445 7.696", "Mo 7.619 4.398 9.418", "Mo 10.918 6.304 11.076"]}}, "run_times": ["r²SCAN+rVV10 scan of a sheet's lattice constant in the DFT code (3 atoms): 15 s on 8 vCPUs (AMD EPYC).", "r²SCAN+rVV10 relaxation of a clean slab (3 atoms): 20 s on 16 vCPUs (AMD EPYC).", "r²SCAN+rVV10 relaxation of whole layers, with the search for lower states, in the DFT code, 24 runs (4 to 6 atoms): 62 to 305 s each on 8 vCPUs (AMD EPYC, Intel Xeon).", "r²SCAN+rVV10 relaxation of whole layers from a shifted start, with no symmetry, in the DFT code, 3 runs (4 to 6 atoms): 20 to 25 s each on 8 vCPUs (AMD EPYC).", "PBEsol scan of a sheet's lattice constant in the DFT code (3 atoms): 18 s on 8 vCPUs (AMD EPYC).", "PBEsol relaxation of a clean slab (3 atoms): 4 s on 16 vCPUs (AMD EPYC).", "PBEsol relaxation of whole layers, with the search for lower states, in the DFT code, 3 runs (4 to 6 atoms): 25 to 40 s each on 8 vCPUs (AMD EPYC).", "PBEsol relaxation of whole layers from a shifted start, with no symmetry, in the DFT code, 3 runs (4 to 6 atoms): 13 to 17 s each on 8 vCPUs (AMD EPYC).", "rev-vdW-DF2 scan of a sheet's lattice constant in the DFT code (3 atoms): 22 s on 8 vCPUs (AMD EPYC).", "rev-vdW-DF2 relaxation of a clean slab (3 atoms): 6 s on 16 vCPUs (AMD EPYC).", "rev-vdW-DF2 relaxation of whole layers, with the search for lower states, in the DFT code, 3 runs (4 to 6 atoms): 31 to 43 s each on 8 vCPUs (AMD EPYC).", "rev-vdW-DF2 relaxation of whole layers from a shifted start, with no symmetry, in the DFT code, 3 runs (4 to 6 atoms): 19 to 21 s each on 8 vCPUs (AMD EPYC).", "r²SCAN+rVV10 single point of a clean slab, with the search for lower states, in the DFT code (3 atoms): 19 s on 16 vCPUs (AMD EPYC).", "r²SCAN+rVV10 states of a free atom in the DFT code (1 atoms): 25 s on 8 vCPUs (AMD EPYC).", "r²SCAN+rVV10 relaxation of a bulk metal in the DFT code (1 atoms): 9 s on 8 vCPUs (AMD EPYC).", "PBEsol single point of a clean slab, with the search for lower states, in the DFT code (3 atoms): 12 s on 16 vCPUs (AMD EPYC).", "PBEsol states of a free atom in the DFT code (1 atoms): 10 s on 8 vCPUs (AMD EPYC).", "PBEsol relaxation of a bulk metal in the DFT code (1 atoms): 7 s on 8 vCPUs (AMD EPYC).", "rev-vdW-DF2 single point of a clean slab, with the search for lower states, in the DFT code (3 atoms): 13 s on 16 vCPUs (AMD EPYC).", "rev-vdW-DF2 states of a free atom in the DFT code (1 atoms): 18 s on 8 vCPUs (AMD EPYC).", "rev-vdW-DF2 relaxation of a bulk metal in the DFT code (1 atoms): 7 s on 8 vCPUs (AMD EPYC)."]}